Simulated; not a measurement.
{"series": "Local modes of N on a site of O paired with another defect, in rhombohedral LaAlO₃", "what_changes": "the partner, with the pair's charge", "about": "These values are gathered from the members' own records, and the series may have further members that aren't given here. A pair of members is compared in the methods that have both. The methods disagree on it if two put it in opposite orders, each by more than any stated margin, and it's otherwise too close to tell if one is within that margin. Signs are counted likewise. A percentage is null where the mean size is within the margin. Agreement between methods doesn't show that they're right.", "quantities": [{"quantity": "the harmonic wavenumber of the highest local vibrational mode of the defect's light atoms and their neighbours, in cm⁻¹", "methods_and_checks": ["Plane-wave PAW DFT in VASP, by finite displacements, in cells of 64 to 224 sites. Each method relaxes the defect itself, on one fixed lattice. A mode counts as local only outside the host's phonon bands, so a defect with none may still vibrate faster than one whose mode lies in a gap between them. Another method's value is for the mode that is highest in r²SCAN, though it may not be that method's own highest. It's r²SCAN's value times their ratio, which may be from a smaller cell or fewer k-points. A small v is a vacancy. For modes of heavier atoms, r²SCAN passed a check against 45 measured lines in semiconductors, with none in an oxide. It found no mode for one. Its harmonic values of the rest were 2.0% off on average and 9% at worst, and its changes between defects in one host were 8% off, with the right sign in 269 of the 270 that were over 3%. HSE06 was about 2% off, and PBEsol and RPBE 3 to 4% too low."], "members": [{"member": "N_O–v_Al(+1)", "note": "In r²SCAN it lies 44% above the host's phonon bands. The light atom with the largest share is N (56%), which is nearest to O at 1.34 Å and O at 1.38 Å.", "r²SCAN": 1102.0, "HSE06": 1181.0, "PBEsol": 1100.0, "RPBE": 1071.0}, {"member": "N_O–v_Al(+2)", "note": "In r²SCAN it lies 65% above the host's phonon bands. The light atom with the largest share is N (51%), which is nearest to O at 1.26 Å and O at 1.27 Å.", "r²SCAN": 1262.0, "HSE06": 1393.0, "PBEsol": 1229.0, "RPBE": 1201.0}, {"member": "N_O–v_La(+1)", "note": "In r²SCAN it lies 36% above the host's phonon bands. The light atom with the largest share is N (60%), which is nearest to O at 1.37 Å and O at 1.40 Å.", "r²SCAN": 1045.0, "HSE06": 1124.0, "PBEsol": 1041.0, "RPBE": 1012.0}, {"member": "N_O–v_La(+2)", "note": "In r²SCAN it lies 56% above the host's phonon bands. The light atom with the largest share is N (56%), which is nearest to O at 1.29 Å and O at 1.29 Å. Its form may be metastable in r²SCAN.", "r²SCAN": 1195.0, "HSE06": 1342.0, "PBEsol": 1161.0, "RPBE": 1130.0}, {"member": "N_O–v_O(+3)", "note": "In r²SCAN it lies 4% above the host's phonon bands, but so near them that the longest longitudinal optical waves, which the cell lacks, may reach it. The light atom with the largest share is N (22%), which is nearest to O at 1.63 Å and Al at 1.86 Å. The defect has another mode, which lies higher and above the bands, but has no value here.", "r²SCAN": 800.0, "HSE06": 801.0, "PBEsol": 777.0, "RPBE": 789.0}, {"member": "N_O–N_O(+1)", "note": "In r²SCAN it lies 35% above the host's phonon bands. The light atom with the largest share is N (51%), which is nearest to N at 1.41 Å and Al at 1.96 Å.", "r²SCAN": 1033.0, "HSE06": 1107.0, "PBEsol": 1038.0, "RPBE": 998.0}, {"member": "N_O–N_O(+2)", "note": "In r²SCAN it lies 85% above the host's phonon bands. The light atom with the largest share is N (52%), which is nearest to N at 1.28 Å and Al at 2.08 Å.", "r²SCAN": 1415.0, "HSE06": 1510.0, "PBEsol": 1392.0, "RPBE": 1354.0}, {"member": "N_O–N_O(+3)", "note": "In r²SCAN it lies 143% above the host's phonon bands. The light atom with the largest share is N (52%), which is nearest to N at 1.18 Å and Al at 1.99 Å.", "r²SCAN": 1859.0, "HSE06": 1992.0, "PBEsol": 1798.0, "RPBE": 1768.0}, {"member": "N_O–N_O(+4)", "note": "In r²SCAN it lies 193% above the host's phonon bands. The light atom with the largest share is N (50%), which is nearest to N at 1.12 Å and Al at 2.26 Å. Its form may be metastable in r²SCAN.", "r²SCAN": 2247.0, "HSE06": 2402.0, "PBEsol": 2154.0, "RPBE": 2147.0}, {"member": "N_O–N_O(0)", "note": "In r²SCAN it lies 7% above the host's phonon bands. The light atom with the largest share is N (17%), which is nearest to N at 1.65 Å and Al at 1.86 Å.", "r²SCAN": 820.0, "HSE06": 827.0, "PBEsol": 804.0, "RPBE": 810.0}, {"member": "Mg_Al–N_O(+2)", "note": "In r²SCAN it lies 19% above the host's phonon bands. The light atom with the largest share is N (41%), which is nearest to O at 1.47 Å and O at 1.50 Å.", "r²SCAN": 913.0, "HSE06": 962.0, "PBEsol": 895.0, "RPBE": 886.0}, {"member": "Mg_Al–N_O(+3)", "note": "In r²SCAN it lies 45% above the host's phonon bands. The light atom with the largest share is N (56%), which is nearest to O at 1.34 Å and O at 1.37 Å.", "r²SCAN": 1115.0, "HSE06": 1204.0, "PBEsol": 1078.0, "RPBE": 1054.0}, {"member": "Mg_Al–N_O(+4)", "note": "In r²SCAN it lies 54% above the host's phonon bands. The light atom with the largest share is N (58%), which is nearest to O at 1.29 Å and O at 1.30 Å.", "r²SCAN": 1181.0, "HSE06": 1396.0, "PBEsol": 1154.0, "RPBE": 1102.0}, {"member": "N_O–Si_Al(+1)", "note": "In r²SCAN no such mode was found."}, {"member": "N_O–Si_Al(0)", "note": "In r²SCAN it lies 12% above the host's phonon bands. The light atom with the largest share is N (75%), which is nearest to Si at 1.79 Å and Al at 1.95 Å.", "r²SCAN": 855.0, "HSE06": 860.0, "PBEsol": 843.0, "RPBE": 854.0}, {"member": "Ca_La–N_O(+2)", "note": "In r²SCAN it lies 19% above the host's phonon bands. The light atom with the largest share is N (56%), which is nearest to O at 1.51 Å and O at 1.51 Å.", "r²SCAN": 912.0, "HSE06": 948.0, "PBEsol": 896.0, "RPBE": 893.0}, {"member": "Ca_La–N_O(+3)", "note": "In r²SCAN it lies 43% above the host's phonon bands. The light atom with the largest share is N (57%), which is nearest to O at 1.36 Å and O at 1.37 Å.", "r²SCAN": 1099.0, "HSE06": 1185.0, "PBEsol": 1070.0, "RPBE": 1048.0}, {"member": "Ca_La–N_O(+4)", "note": "In r²SCAN it lies 43% above the host's phonon bands. The light atom with the largest share is N (76%), which is nearest to O at 1.41 Å and O at 1.41 Å. Its form may be metastable in r²SCAN. It's sensitive to the cell's size.", "r²SCAN": 1096.0, "PBEsol": 1070.0, "RPBE": 1068.0}, {"member": "N_O–Sr_La(+2)", "note": "In r²SCAN it lies 20% above the host's phonon bands. The light atom with the largest share is N (44%), which is nearest to O at 1.46 Å and O at 1.51 Å.", "r²SCAN": 917.0, "HSE06": 965.0, "PBEsol": 899.0, "RPBE": 893.0}, {"member": "Hf_Al–N_O(+2)", "note": "In r²SCAN it lies 18% above the host's phonon bands. The light atom with the largest share is N (55%), which is nearest to O at 1.53 Å and Al at 1.90 Å.", "r²SCAN": 906.0, "HSE06": 947.0, "PBEsol": 906.0, "RPBE": 885.0}, {"member": "Hf_Al–N_O(0)", "note": "In r²SCAN it lies 27% above the host's phonon bands. The light atom with the largest share is N (77%), which is nearest to Al at 1.86 Å and Hf at 1.97 Å. Its structure changed much as it was relaxed.", "r²SCAN": 970.0, "HSE06": 970.0, "PBEsol": 942.0, "RPBE": 957.0}], "agreement": {"margin": 10.0, "all methods": {"on_each_member's_sign": {"agree": 20, "disagree": 0}, "on_each_pair's_order": {"agree": 173, "disagree": 4, "too_close_to_tell": 13}}, "PBEsol against r²SCAN": {"on_each_member's_sign": {"agree": 20, "disagree": 0}, "on_each_pair's_order": {"agree": 176, "disagree": 1, "too_close_to_tell": 13}, "mean_difference": -24.8, "mean_absolute_difference_as_percent_of_the_mean_size": 2.2, "mean_absolute_difference_in_changes_between_members_as_percent_of_their_mean_size": 6.5}, "RPBE against r²SCAN": {"on_each_member's_sign": {"agree": 20, "disagree": 0}, "on_each_pair's_order": {"agree": 178, "disagree": 2, "too_close_to_tell": 10}, "mean_difference": -41.1, "mean_absolute_difference_as_percent_of_the_mean_size": 3.6, "mean_absolute_difference_in_changes_between_members_as_percent_of_their_mean_size": 9.4}, "HSE06 against r²SCAN": {"on_each_member's_sign": {"agree": 19, "disagree": 0}, "on_each_pair's_order": {"agree": 161, "disagree": 1, "too_close_to_tell": 9}, "mean_difference": 77.4, "mean_absolute_difference_as_percent_of_the_mean_size": 6.8, "mean_absolute_difference_in_changes_between_members_as_percent_of_their_mean_size": 18.9}}}]}